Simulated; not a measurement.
{"property": "segregation of a dopant, solute or vacancy to a planar fault", "host": "AlAs", "host_structure": "zinc-blende", "fault": "antiphase boundary on (1 1 0)", "guest": "As on a site of Al, neutral", "series": ["Guests on sites of Al at the antiphase boundary on (1 1 0) in zinc-blende AlAs"], "definition": "A segregation energy is that of the cell with the guest at a site, less that with it at the reference, 9.1 Å from the fault's middle. A negative one means that the fault binds the guest. The two elements change places across the boundary, so that as built like atoms bond, as many of each. As the clean fault relaxed, its two sides moved 0.4 Å sideways from the ideal structure's. The record is for this charge alone, which needn't be the stable one.", "method": "r²SCAN, with plane waves and PAW, in a fixed periodic cell of 216 sites, in which the faults lie 18 Å apart and the guest 11.4 Å from its images. The learned potential PET-MAD, which knows no charge, relaxed 20 starts, with the guest or its neighbours pushed off each site. r²SCAN relaxed every atom, from each ideal site, and from six pushes of the guest or a neighbour, shaken and without symmetry. The plane waves faded out smoothly about a cutoff of 390 eV, with Gaussian smearing of 0.01 eV, and energies are taken to zero width. The k-mesh was 2×2×1, shifted off Γ. The DFT code's search for lower electronic states ran on each final structure, and included magnetic ones. HSE06 and PBEsol repeated the main sites as single points on r²SCAN's structures, at 300 and 300 eV. The structures were scaled by 0.999 for PBEsol, which brings the pure host to that functional's own volume. There is no spin–orbit coupling, and no vibration or temperature. Neighbours are listed out to 3.00 Å, or to 1.22 times the nearest one's distance if that is more.", "known_errors": "No segregation energy has been checked against a measurement. Wider or longer cells moved ten guests' energies by 0.003 eV (3%) on average, and at most by 0.019. A search with about three times the starts, and harder shakes, changed one of 32 cases drawn at random by over 0.01 eV: an interstitial H, by 0.08. None of those guests had a lone pair.", "doubts": ["Some of these results are doubtful; see the notes after them."], "segregation_energy_on_the_site_nearest_the_fault's_middle_eV": {"r2SCAN": -0.846, "HSE06": -0.908, "PBEsol": -0.737}, "agreement": "The methods agree on the sign. They span 0.171, or 21% of their mean size.", "sites": [{"height_ang": -0.99, "segregation_energy_eV": {"r2SCAN": -0.846, "HSE06": -0.908, "PBEsol": -0.737}, "r2SCAN": {"without_the_guest": {"neighbours_ang": "1 As at 2.462, 2 As at 2.484, 1 Al at 2.539"}, "neighbours_ang": "1 As at 2.445, 1 As at 2.457, 1 Al at 2.501, 1 Al at 2.893", "move_off_the_site_ang": 1.33, "gap_on_a_mesh_that_misses_the_band_edges_eV": 1.36}}, {"height_ang": -3.05, "segregation_energy_eV": {"r2SCAN": -0.199, "HSE06": -0.191, "PBEsol": -0.188}, "r2SCAN": {"without_the_guest": {"neighbours_ang": "2 As at 2.451, 1 As at 2.470, 1 As at 2.492"}, "neighbours_ang": "2 As at 2.574, 1 As at 2.587, 1 As at 2.729", "move_off_the_site_ang": 0.03, "gap_on_a_mesh_that_misses_the_band_edges_eV": 0.96}}, {"height_ang": -5.09, "segregation_energy_eV": {"r2SCAN": -0.018}, "r2SCAN": {"without_the_guest": {"neighbours_ang": "1 As at 2.444, 3 As at 2.457"}, "neighbours_ang": "1 As at 2.590, 1 As at 2.599, 2 As at 2.609", "move_off_the_site_ang": 0.0, "gap_on_a_mesh_that_misses_the_band_edges_eV": 0.92}}, {"height_ang": -7.07, "segregation_energy_eV": {"r2SCAN": -0.08}, "r2SCAN": {"without_the_guest": {"neighbours_ang": "2 As at 2.458, 2 As at 2.467"}, "neighbours_ang": "2 As at 2.584, 1 As at 2.619, 1 As at 2.657", "move_off_the_site_ang": 0.03, "gap_on_a_mesh_that_misses_the_band_edges_eV": 1.07}}, {"height_ang": 9.09, "role": "the reference", "stands_at_eV": 0.0, "r2SCAN": {"without_the_guest": {"neighbours_ang": "2 As at 2.453, 2 As at 2.460"}, "neighbours_ang": "2 As at 2.601, 2 As at 2.607", "move_off_the_site_ang": 0.0, "gap_on_a_mesh_that_misses_the_band_edges_eV": 0.99}}], "relaxation_volume_at_the_reference_from_the_cell's_pressure_r2SCAN_ang3": 9.1, "clean_fault_r2SCAN": {"energy_mJ_per_m2": 978, "expansion_along_the_normal_ang": 0.1, "volume_for_each_site_ang3": 23.02}, "perfect_crystal_r2SCAN": {"space_group": "F-43m (216)", "unstrained_cell_to_which_the_indices_refer": {"a_ang": 5.679, "b_ang": 5.679, "c_ang": 5.679, "alpha": 90.0, "beta": 90.0, "gamma": 90.0}, "bulk_modulus_at_fixed_shape_and_sites_GPa": 76, "unstrained_gap_eV": 1.81}, "structures_r2SCAN": {"about": "The atoms are those nearest the guest, in Å from it, with z along the fault's normal.", "cell_ang": [[0.0, 11.358, 0.0], [-12.047, 0.0, 0.0], [0.0, 0.0, 36.341]], "at_a_height_of_-0.99_ang": ["As 0.000 0.000 0.000", "As 1.123 -0.596 -2.088", "As -1.019 2.236 0.009", "Al 1.039 -0.914 2.084", "Al -0.955 -1.918 -1.944", "Al -2.991 0.714 0.055", "As -0.959 -2.378 2.186", "As 2.896 2.104 0.029", "As -0.906 -3.502 -0.008", "As -2.965 -0.530 -2.067", "Al -2.934 -0.864 2.047", "As -0.862 3.393 2.165", "Al 3.174 -1.950 -1.954", "As 1.104 0.477 4.089", "Al 1.107 0.938 -4.023", "Al -0.849 3.752 -2.020", "As 3.102 -2.261 2.100"], "at_the_reference": ["As 0.000 0.000 0.000", "As 0.000 1.507 -2.120", "As 0.000 1.507 2.120", "As 2.122 -1.514 0.000", "As -2.122 -1.514 0.000", "Al 4.032 0.005 0.000", "Al -4.031 0.006 0.000", "Al 0.000 -0.010 -4.033", "Al 0.000 -0.009 4.033", "Al 2.028 2.865 -2.031", "Al -2.028 2.865 -2.031", "Al 2.028 2.865 2.032", "Al -2.019 -2.867 -2.039", "Al -2.019 -2.867 2.039", "Al -2.028 2.865 2.032", "Al 2.020 -2.867 -2.038", "Al 2.020 -2.867 2.039"]}, "notes_on_the_results": {"doubts": ["The two farthest sites differ by 0.080 eV, or 9% of the largest energy near the fault, so the reference is that uncertain."]}, "run_times": ["r²SCAN relaxation of the perfect crystal, in the DFT code (2 atoms): 7 s on 8 vCPUs (AMD EPYC).", "a search of a boundary's structures on the learned potential PET-MAD (36 atoms): 32 s on 16 vCPUs (AMD EPYC).", "r²SCAN relaxation of a fault, with single points of it and of the perfect crystal, in the DFT code (36 atoms): 266 s on 16 vCPUs (AMD EPYC).", "a search of a guest's sites and forms on the learned potential PET-MAD (216 atoms): 115 s on 16 vCPUs (AMD EPYC).", "r²SCAN runs of the wide cell without a guest, in the DFT code, 2 runs (216 atoms): 21 to 139 s each on 16 vCPUs (AMD EPYC).", "r²SCAN relaxation and single point of a guest at one site, in the DFT code, 35 runs (216 atoms): 362 to 2,140 s each on 16 vCPUs (AMD EPYC, Intel Xeon).", "HSE06 single points on r²SCAN's structures, in the DFT code (216 atoms): 63 s on one H100.", "PBEsol search for the perfect crystal's volume, in the DFT code (2 atoms): 4 s on 8 vCPUs (AMD EPYC).", "PBEsol single points on r²SCAN's structures, in the DFT code, 3 runs (216 atoms): 236 to 371 s each on 16 vCPUs (Intel Xeon 6975P-C, Intel Xeon Platinum 8259CL)."]}